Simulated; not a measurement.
{"formula": "Zr5Sn3Sb", "space_group": "P6_3/mcm", "property": "plasma frequency and Fermi velocity", "method": {"name": "r²SCAN", "program": "The DFT code and BoltzTraP2 26.3.1", "known_error": "In our tests on 28 metals, its plasma frequencies missed the measured ones by 13% in the median and were mostly too high, most of all in the magnets Fe and FeSn, at 1.7 and 2.6 times the measured."}, "notes": ["BoltzTraP2 interpolated the bands from 768 irreducible k-points. The sums over the Fermi surface are at 300 K, without spin–orbit coupling. The plasma frequency is Drude's, unscreened. All electrons are taken to have one mean free path λ, which isn't calculated. Correlations that make electrons heavier are left out."], "values": {"plasma_frequency_eV": 2.73, "rms_fermi_velocity_1e5_m_per_s": 3.97, "resistivity_times_mean_free_path_1e-16_ohm_m2": 27.7, "lowest_plasma_frequency_eV": 2.07, "highest_plasma_frequency_eV": 3.72, "resistivity_times_mean_free_path_along_best_axis_1e-16_ohm_m2": 15.8, "resistivity_times_mean_free_path_along_worst_axis_1e-16_ohm_m2": 44.4}, "structure": {"cell": {"a": 8.81, "c": 5.999}, "sites": [["Zr", "4d", "1/3", "2/3", 0], ["Zr", "6g", 0.2789, 0, 0.25], ["Sn", "6g", 0.6104, 0, 0.25], ["Sb", "2b", 0, 0, 0]], "relaxed_in": "r²SCAN", "starting_structure": "a guess, made by putting other elements into another crystal's structure, and relaxing or resizing it with learned potentials"}, "ground_state": {"method": "r²SCAN", "program": "dft", "energy_above_hull_meV_per_atom": 11, "magnetic_order": "none"}, "notes_on_the_results": {"notes": ["The plasma frequency is 2.07 eV in the ab plane and 3.72 along c, with a root mean square of 2.73. On their own k-mesh, these sums have 0.41 states per eV and atom at the Fermi level.", "The resistivity times λ is 44.4 × 10⁻¹⁶ Ω m² in the ab plane and 15.8 along c, with a harmonic mean of 27.7.", "The remaining notes are on the crystal's structure and ground state.", "The crystal lies 11 meV per atom above another structure of this formula, one from our own calculations in space group Cmcm."]}, "run_times": {"this_property": ["r²SCAN single point with band energies, 9 runs (18 atoms, 175 k-points): from 13 s (bands at 30 k-points) to 57 s (bands at 320 k-points) on 16 vCPUs, summing to 6.0 min.", "BoltzTraP2, band interpolation and Boltzmann transport, 5 runs (18 atoms, 9 bands): from 2 s (60 irreducible k-points) to 9 s (768 irreducible k-points) on 4 vCPUs (Intel Xeon), summing to 20 s.", "Together these used 97 vCPU-minutes."]}}